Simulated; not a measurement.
{"property": "local vibrational modes of a defect", "host": "β-Ga₂O₃", "formula": "Ga2O3", "defect": "Be on a site of Ga paired with Hf on a site of Ga", "symbol": "Be_Ga–Hf_Ga", "charge": "0", "space_group_of_the_host": "C2/m", "series": ["Local modes of Be on a site of Ga paired with another defect, in β-Ga₂O₃", "Local modes of Be_Ga–Hf_Ga in β-Ga₂O₃, by charge", "Local modes of Be_Ga–Hf_Ga(0) across hosts"], "method": "Every value is calculated by DFT, and not measured, in the plane-wave PAW program VASP 6.6.1, and is in the meta-GGA r²SCAN unless it's under another method's name. The cell has 80 sites, on the lattice of r²SCAN in our DFT code, with one mean-value k-point, a cutoff of 500 eV and the PAW files Be, Ga_d_GW, Hf_sv_GW and O_GW_new. Each run began with a rough one in PBEsol. The form and spin that it starts from were the lowest at this charge in HSE06, in a search of many sites, shapes and spins in our DFT code, on an earlier build, in which this charge is stable for some Fermi levels. That leaves out states whose carrier spreads into the host's bands. Such a search misses a lower form in about 4% of cases. r²SCAN relaxed that start, and moved the light atom (Be#1) by ±0.02 Å along three axes. The other force constants began as the perfect supercell's in r²SCAN, with guessed springs for new bonds. Those that a local mode needs were then calculated, by further moves along it, until at least 95% of it lay along calculated moves. That analysis is by our own code. To compare methods, the screened hybrid HSE06 and the GGAs PBEsol and RPBE were each set to relax the defect in that cell, and to move one light atom there along its stiffest axis. All keep that one lattice. Each method's own would change its values. There is no dispersion term, spin–orbit coupling, temperature or zero-point expansion of the lattice.", "lab_check": "For modes of heavier atoms, r²SCAN passed a check against 45 measured lines in semiconductors, with none in an oxide. It found no mode for one. Its harmonic values of the rest were 2.0% off on average and 9% at worst, and its changes between defects in one host were 8% off, with the right sign in 269 of the 270 that were over 3%. HSE06 was about 2% off, and PBEsol and RPBE 3 to 4% too low. Over both H and heavier atoms, 45 isotope shifts were 4.6% off. Most of the measured lines were read in abstracts, reviews and tables, and no mode in a gap of the host's bands was among them.", "known_error": "In 95 defects in oxides, nitrides and other crystals with wide gaps, a cell of about twice this size changed local modes by 0.5% on average and 2.6% at most, but for one that relaxed otherwise. A 2×2×2 k-mesh changed those of about 120 defects by 0.2% on average and 3% at most. Harder PAW files at 950 eV changed 115 defects' modes by 0.5% on average and 7% at most. Moving every atom changed three defects' by at most 0.2%. A mode near a band's edge can count as local in one cell and not in another, and one can be missed if it's weakly localised, above all in a gap, or if it lies mostly on a displaced neighbour. Under 1,000 cm⁻¹ HSE06's values, which come from its forces, are now and then rough. ", "definitions": "A local mode here lies outside the perfect crystal's phonon bands (over 1% above their top, or in a gap and 2.5% clear of them), and has at least 30% of its kinetic energy on the light atoms and their neighbours. The defect's other atoms may have modes of their own, which are given apart, and only where they were calculated and lie over 2% above the bands. The point group is that of the atoms within about 3 Å of the defect, to 0.05 Å. Modes that it makes degenerate are given as one, at their mean, since the cell's shape and its k-points can split them, and can lower the point group too. Wavenumbers are harmonic unless they're called anharmonic, and are for each element's commonest isotope. Whether a mode shows in infrared absorption or Raman scattering isn't calculated. A light atom's force constants and own wavenumbers are with every other atom held, along its three principal axes, and aren't lines of a spectrum. Its quartiles are those of the wavenumbers among which its kinetic energy along that axis is shared once all atoms move. Inside the host's bands these are rough, since they rest mostly on the perfect crystal's force constants, and are no sharp lines. A small v is a vacancy.", "structure_in_r²SCAN": {"shape": "One Hf lies on a 6-fold site of Ga, with 6 O at 1.97 to 2.25 Å. One Be lies on a 4-fold site of Ga, with 4 O at 1.63 to 1.74 Å. Those two atoms are 3.20 Å apart.", "point_group": "C1", "atoms_Å": {"Be#1": "0.000 0.000 0.000", "O#2": "0.892 -1.345 0.219", "O#3": "0.873 1.418 0.129", "O#4": "-0.486 -0.066 -1.659", "O#5": "-1.303 0.040 1.152", "Hf#6": "-0.165 1.499 -2.821"}, "largest_force_left_eV/Å": 0.006}, "electrons_in_r²SCAN": {"net_spin_μB": 0, "least_gap_within_one_spin_at_the_k_point_eV": 3.95, "energies_of_other_net_spins_above_it_unrelaxed_eV": {"2 μB": 4.0}}, "top_of_the_host's_phonon_bands_in_r²SCAN": "809 cm⁻¹, from the force constants of a perfect cell of 170 sites. Those lack the long-range field of the longest longitudinal optical waves, which may lie higher, or in a gap. Without that field a gap among the optical bands can also close, and a mode in it then isn't listed.", "local_modes": "In r²SCAN none was found about Be#1, whose motion is shared among the host's own modes, or only weakly localised.", "light_atoms_in_r²SCAN": [{"atom": "Be#1", "neighbours_Å": {"O#2": 1.629, "O#3": 1.67, "O#4": 1.73, "O#5": 1.74}, "principal_axes": [{"axis": "-0.23 0.96 -0.13", "force_constant_eV/Å²": 15.6, "own_wavenumber_cm⁻¹": 686, "quartiles_cm⁻¹": [600, 720, 780]}, {"axis": "0.95 0.26 0.19", "force_constant_eV/Å²": 10.8, "own_wavenumber_cm⁻¹": 572, "quartiles_cm⁻¹": [480, 550, 640]}, {"axis": "-0.22 0.08 0.97", "force_constant_eV/Å²": 8.39, "own_wavenumber_cm⁻¹": 503, "quartiles_cm⁻¹": [450, 510, 540]}]}], "own_wavenumber_of_Be#1_along_its_stiffest_axis": {"by_method_cm⁻¹": {"r²SCAN": 686, "HSE06": 700, "PBEsol": 688, "RPBE": 698}, "methods'_range_as_%_of_their_mean": 2.0}, "bonds_by_method_Å": {"mean from Be#1 to O#2 and O#3": {"r²SCAN": 1.65, "HSE06": 1.65, "PBEsol": 1.652, "RPBE": 1.648}}, "host_crystal": {"primitive_cell_Å": ["0.0000 3.0398 0.0000", "-1.3888 0.0000 5.6410", "6.1283 -1.5199 0.0022"], "supercell_matrices": {"80 sites": [[-1, 1, -1], [2, 0, -1], [-3, -1, -1]]}}, "run_times": ["r²SCAN relaxation, force constants and local modes, in VASP, in the small cell (80 atoms): 3,574 s on 16 vCPUs (AMD EPYC).", "HSE06 relaxation and displacements, in VASP, in the small cell (80 atoms): 1,577 s on 32 vCPUs (AMD EPYC).", "PBEsol relaxation and displacements, in VASP, in the small cell (80 atoms): 533 s on 16 vCPUs (AMD EPYC).", "RPBE relaxation and displacements, in VASP, in the small cell (80 atoms): 550 s on 16 vCPUs (Intel Xeon).", "r²SCAN single point at another spin, in VASP, in the small cell (80 atoms): 290 s on 16 vCPUs (AMD EPYC)."]}